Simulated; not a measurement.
{"formula": "BaPdO3", "space_group": "P6_3cm", "property": "elastic stiffness", "method": {"name": "r²SCAN, from the stresses under strains of about 1% with the atoms relaxed, at 0 K", "program": "dft", "known_error": "In our tests of r²SCAN on semiconductors and insulators without moments, the bulk modulus was typically 6% from the measured one (167 crystals), and the shear modulus 4%, mostly too high (57)."}, "notes": ["The constants are the independent ones, in Voigt's notation, with x along a and y in the plane of a and b.", "The first three moduli are a polycrystal's, as Hill's means of Reuss's and Voigt's bounds, and they give the sound speeds and the Debye temperature. The hydrostatic bulk modulus is a single crystal's, in the limit of zero pressure. The minimum conductivity is Cahill's estimate of what vibrations alone would carry in the same solid fully disordered, at high temperature, and isn't the crystal's.", "An elastically stable crystal can still have unstable vibrations.", "The remaining notes are on the crystal's structure and ground state.", "In our tests on compounds of Rh, Ir, Pd, Pt or Au with oxygen or a halogen, the gap in r²SCAN was typically 30 to 50% narrower than HSE06's, which may itself be too wide."], "structure": {"cell": {"a": 9.858, "c": 5.367}, "sites": [["Ba", "6c", 0.3343, 0, 0], ["Pd", "2a", 0, 0, 0.1353], ["Pd", "4b", "1/3", "2/3", 0.3542], ["O", "6c", 0.1528, 0, 0.3833], ["O", "12d", 0.1809, 0.5138, 0.6063]], "relaxed_in": "r²SCAN", "starting_structure": "a guess, made by putting other elements into another crystal's structure, and relaxing or resizing it with learned potentials"}, "values": {"bulk_modulus_GPa": 76.6, "shear_modulus_GPa": 38.2, "young_modulus_GPa": 98.2, "poisson_ratio": 0.29, "elastically_stable": true, "elastic_constants_GPa": {"C11": 122, "C12": 49.4, "C13": 36.9, "C33": 212, "C44": 28.0}, "density_g_per_cm3": 6.44, "hydrostatic_bulk_modulus_GPa": 75.2, "bulk_modulus_bounds_GPa": [75.2, 78.1], "shear_modulus_bounds_GPa": [35.6, 40.7], "universal_anisotropy_index": 0.76, "bulk_over_shear_modulus": 2.01, "young_moduli_along_x_y_z_GPa": [99.8, 99.8, 196], "linear_compressibilities_along_x_y_z_per_TPa": [5.2, 5.2, 2.9], "longitudinal_sound_speed_km_per_s": 4.45, "transverse_sound_speed_km_per_s": 2.43, "mean_sound_speed_km_per_s": 2.72, "debye_temperature_K": 327, "minimum_lattice_thermal_conductivity_W_per_m_K": 0.85}, "ground_state": {"method": "r²SCAN", "program": "dft", "energy_above_hull_meV_per_atom": 0, "magnetic_order": "none"}, "run_times": {"this_property": ["r²SCAN relaxation in a fixed cell for the elastic constants, 5 runs (30 atoms, 54 k-points): from 18 s (1 step) to 49 s (5 steps) on 16 vCPUs (AMD EPYC), summing to 2.8 min."]}}